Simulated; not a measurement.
{"property": "local vibrational modes of a defect", "host": "silicon", "formula": "Si", "defect": "As on a site of Si paired with an interstitial N", "symbol": "As_Si–N_i", "charge": "0", "space_group_of_the_host": "Fd-3m", "series": ["Local modes of an interstitial N paired with another defect, in silicon", "Local modes of As_Si–N_i in silicon, by charge", "Local modes of As_Si–N_i(0) across hosts"], "method": "Every value is calculated by DFT, and not measured, in the plane-wave PAW program VASP 6.6.1, and is in the meta-GGA r²SCAN unless it's under another method's name. The cell has 216 sites, on the lattice of r²SCAN in our DFT code, with one mean-value k-point, a cutoff of 500 eV and the PAW files As_GW, N_GW_new and Si. Each run began with a rough one in PBEsol. The form and spin that it starts from were the lowest at this charge in HSE06, in a search of many sites, shapes and spins in our DFT code, on an earlier build, in which this charge is stable for some Fermi levels. That leaves out states whose carrier spreads into the host's bands. Such a search misses a lower form in about 4% of cases. r²SCAN relaxed that start, and moved the light atom (N#1) by ±0.02 Å along three axes. The other force constants began as the perfect supercell's in r²SCAN, with guessed springs for new bonds. Those that a local mode needs were then calculated, by further moves along it, until at least 95% of it lay along calculated moves. That analysis is by our own code. To compare methods, r²SCAN, the screened hybrid HSE06 and the GGAs PBEsol and RPBE were each set to relax the defect in a cell of 64 sites with one k-point, and to move it there along the highest of those modes, up to three (only the highest of a degenerate set), allowing for a small change in their shape. All keep that one lattice. Each method's own would change its values. There is no dispersion term, spin–orbit coupling, temperature or zero-point expansion of the lattice.", "lab_check": "For modes of heavier atoms, r²SCAN passed a check against 45 measured lines in semiconductors, with none in an oxide. It found no mode for one. Its harmonic values of the rest were 2.0% off on average and 9% at worst, and its changes between defects in one host were 8% off, with the right sign in 269 of the 270 that were over 3%. HSE06 was about 2% off, and PBEsol and RPBE 3 to 4% too low. Over both H and heavier atoms, 45 isotope shifts were 4.6% off. Most of the measured lines were read in abstracts, reviews and tables, and no mode in a gap of the host's bands was among them.", "known_error": "In four defects in silicon, a 2×2×2 k-mesh changed the local modes in this cell by at most 1.3%. But it changed the two of H beside Pt by 6% and 25%, and H beside Ag didn't converge on it, so a defect with a deep level and a soft bond can be much further off. Harder PAW files at 950 eV changed 115 defects' modes by 0.5% on average and 7% at most. Moving every atom changed three defects' by at most 0.2%. A mode near a band's edge can count as local in one cell and not in another, and one can be missed if it's weakly localised, above all in a gap, or if it lies mostly on a displaced neighbour. Under 1,000 cm⁻¹ HSE06's values, which come from its forces, are now and then rough. ", "definitions": "A local mode here lies outside the perfect crystal's phonon bands (over 1% above their top, or in a gap and 2.5% clear of them), and has at least 30% of its kinetic energy on the light atoms and their neighbours. The defect's other atoms may have modes of their own, which are given apart, and only where they were calculated and lie over 2% above the bands. The point group is that of the atoms within about 3 Å of the defect, to 0.05 Å. Modes that it makes degenerate are given as one, at their mean, since the cell's shape and its k-points can split them, and can lower the point group too. Wavenumbers are harmonic unless they're called anharmonic, and are for each element's commonest isotope. Whether a mode shows in infrared absorption or Raman scattering isn't calculated. A light atom's force constants and own wavenumbers are with every other atom held, along its three principal axes, and aren't lines of a spectrum. Its quartiles are those of the wavenumbers among which its kinetic energy along that axis is shared once all atoms move. Inside the host's bands these are rough, since they rest mostly on the perfect crystal's force constants, and are no sharp lines. A small v is a vacancy.", "structure_in_r²SCAN": {"shape": "One N lies between the sites, with 3 Si at 1.71 to 1.80 Å. One As lies on a 4-fold site of Si, with 4 Si at 2.39 to 2.76 Å. Those two atoms are 4.31 Å apart. Of the host's other atoms, these have drawn apart: Si–Si from 2.36 to 3.11 Å.", "point_group": "Cs", "atoms_Å": {"N#1": "0.000 0.000 0.000", "Si#2": "1.158 -1.152 -0.516", "Si#3": "-0.444 0.447 1.614", "Si#4": "-1.251 1.258 -0.324", "As#5": "-2.953 2.962 1.022"}, "largest_force_left_eV/Å": 0.009}, "electrons_in_r²SCAN": {"net_spin_μB": 0, "least_gap_within_one_spin_at_the_k_point_eV": 1.08, "energies_of_other_net_spins_above_it_unrelaxed_with_64_sites_and_one_k_point_eV": {"2 μB": 1.23}}, "top_of_the_host's_phonon_bands_in_r²SCAN": "519 cm⁻¹, from the force constants of a perfect cell of 216 sites.", "local_modes": [{"r²SCAN_wavenumber_cm⁻¹": 1005, "degeneracy": 1, "lies": "94% above the host's phonon bands", "shares_of_its_kinetic_energy": {"N#1": 0.8, "Si#2": 0.09, "Si#3": 0.09, "Si#4": 0.02}, "moves_for_a_longest_of_1": {"N#1": "-0.60 0.60 0.52", "Si#2": "0.16 -0.16 -0.07", "Si#3": "0.05 -0.05 -0.22", "Si#4": "0.08 -0.08 0.04"}, "changes_of_bonds_with_those_moves": {"N#1–Si#2": 1.2, "N#1–Si#3": -1.03, "N#1–Si#4": -0.86}, "direction_of_N#1's_move": "4° from a ⟨111⟩ direction", "isotopes_in_r²SCAN": [{"change": "¹⁵N in place of ¹⁴N at N#1", "wavenumber_cm⁻¹": 978, "shift_cm⁻¹": -27.1}], "by_method_with_64_sites_and_one_k_point_cm⁻¹": {"r²SCAN": 1009, "HSE06": 1026, "PBEsol": 976, "RPBE": 973}, "methods'_range_as_%_of_their_mean": 5.3}, {"r²SCAN_wavenumber_cm⁻¹": 667, "degeneracy": 1, "lies": "28% above the host's phonon bands", "shares_of_its_kinetic_energy": {"N#1": 0.52, "Si#3": 0.31, "Si#2": 0.14}, "moves_for_a_longest_of_1": {"N#1": "-0.41 0.41 -0.81", "Si#2": "0.26 -0.26 -0.07", "Si#3": "-0.07 0.06 0.54", "Si#4": "0.03 -0.04 -0.02"}, "changes_of_bonds_with_those_moves": {"N#1–Si#2": 0.68, "N#1–Si#3": 1.08, "N#1–Si#4": -0.76}, "direction_of_N#1's_move": "19° from a ⟨111⟩ direction", "isotopes_in_r²SCAN": [{"change": "¹⁵N in place of ¹⁴N at N#1", "wavenumber_cm⁻¹": 655, "shift_cm⁻¹": -11.3}, {"change": "³⁰Si in place of ²⁸Si at Si#3", "wavenumber_cm⁻¹": 660, "shift_cm⁻¹": -6.9}], "by_method_with_64_sites_and_one_k_point_cm⁻¹": {"r²SCAN": 676, "HSE06": 686, "PBEsol": 659, "RPBE": 651}, "methods'_range_as_%_of_their_mean": 5.3}, {"r²SCAN_wavenumber_cm⁻¹": 574, "degeneracy": 1, "lies": "11% above the host's phonon bands", "shares_of_its_kinetic_energy": {"Si#4": 0.54, "Si#3": 0.16, "N#1": 0.14, "Si#2": 0.06}, "moves_for_a_longest_of_1": {"N#1": "0.12 -0.12 0.69", "Si#2": "0.21 -0.21 -0.15", "Si#3": "0.22 -0.22 0.44", "Si#4": "-0.47 0.46 -0.76"}, "changes_of_bonds_with_those_moves": {"N#1–Si#2": 0.37, "N#1–Si#3": -0.29, "N#1–Si#4": 1.07}, "isotopes_in_r²SCAN": [{"change": "¹⁵N in place of ¹⁴N at N#1", "wavenumber_cm⁻¹": 571, "shift_cm⁻¹": -3.0}, {"change": "³⁰Si in place of ²⁸Si at Si#4", "wavenumber_cm⁻¹": 564, "shift_cm⁻¹": -10.4}], "by_method_with_64_sites_and_one_k_point_cm⁻¹": {"r²SCAN": 575, "HSE06": 586, "PBEsol": 554, "RPBE": 559}, "methods'_range_as_%_of_their_mean": 5.7}], "light_atoms_in_r²SCAN": [{"atom": "N#1", "neighbours_Å": {"Si#2": 1.713, "Si#3": 1.733, "Si#4": 1.804}, "principal_axes": [{"axis": "-0.61 0.61 0.51", "force_constant_eV/Å²": 42.7, "own_wavenumber_cm⁻¹": 910, "quartiles_cm⁻¹": [1000, 1000, 1000]}, {"axis": "0.36 -0.36 0.86", "force_constant_eV/Å²": 15.7, "own_wavenumber_cm⁻¹": 553, "quartiles_cm⁻¹": [400, 670, 670]}, {"axis": "0.71 0.71 0.00", "force_constant_eV/Å²": 3.15, "own_wavenumber_cm⁻¹": 247, "quartiles_cm⁻¹": [180, 260, 260]}]}], "bonds_by_method_with_64_sites_and_one_k_point_Å": {"mean from N#1 to Si#2 and Si#3": {"r²SCAN": 1.718, "HSE06": 1.715, "PBEsol": 1.73, "RPBE": 1.733}}, "host_crystal": {"primitive_cell_Å": ["0.0000 2.7221 -2.7221", "-2.7221 -2.7221 0.0000", "0.0000 2.7221 2.7221"], "supercell_matrices": {"216 sites": [[-3, -6, -3], [-3, 0, 3], [-3, 0, -3]], "64 sites": [[-2, -4, -2], [-2, 0, 2], [-2, 0, -2]]}}, "run_times": ["r²SCAN relaxation, force constants and local modes, in VASP, in the main cell (217 atoms): 8,172 s on 32 vCPUs (AMD EPYC).", "r²SCAN relaxation and displacements, in VASP, in the small cell (65 atoms): 625 s on 16 vCPUs (Intel Xeon).", "HSE06 relaxation and displacements, in VASP, in the small cell (65 atoms): 876 s on 16 vCPUs (AMD EPYC).", "PBEsol relaxation and displacements, in VASP, in the small cell (65 atoms): 184 s on 16 vCPUs (AMD EPYC).", "RPBE relaxation and displacements, in VASP, in the small cell (65 atoms): 149 s on 16 vCPUs (AMD EPYC).", "r²SCAN single point at another spin, in VASP, in the small cell (65 atoms): 93 s on 16 vCPUs (AMD EPYC)."]}